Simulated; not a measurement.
{"formula": "Ti13Ir8Al9", "space_group": "R3m", "property": "magnetic ground state among collinear orders", "method": {"name": "r²SCAN", "program": "dft", "known_error": "On metals with no moment on V to Ni or in an f shell in our tests, it told rightly whether a magnet has a net moment or is an antiferromagnet in 4 of 7, gave moments to 7 of 18 that have no magnetic order, and made weak magnets' moments several times too large. Its competing phases and elements may have used any of our builds. Put on one zero, their energies agreed within 0.13 meV per atom in nine of ten, but about one magnetic run in fifty ended in another state."}, "notes": ["The moments are spins alone, and a site's is that within a sphere whose radius is about 0.4 of its atom's shortest bond.", "A label such as Ti1 counts that element's sites, in the structure's order.", "The values with spin–orbit coupling rest on a further run, with no atom moved and the spins started along c. All the others leave it out.", "The polarisation is averaged over about 0.1 eV.", "r²SCAN can give a metal moments that are too large, or that the real one lacks, and can choose the wrong order."], "caution": "Some of these results are doubtful; see the notes after them.", "structure": {"cell": {"a": 8.682, "c": 21.374}, "sites": [["Ti", "3a", 0, 0, 0], ["Ti", "9b", 0.1249, 0.8751, 0.3412], ["Ti", "9b", 0.1406, 0.8594, 0.6928], ["Ti", "9b", 0.1703, 0.8297, 0.8305], ["Ti", "9b", 0.1996, 0.8004, 0.2177], ["Ir", "3a", 0, 0, 0.1228], ["Ir", "3a", 0, 0, 0.6261], ["Ir", "9b", 0.1648, 0.8352, 0.9553], ["Ir", "9b", 0.1686, 0.8314, 0.4572], ["Al", "3a", 0, 0, 0.2422], ["Al", "3a", 0, 0, 0.4521], ["Al", "3a", 0, 0, 0.7766], ["Al", "9b", 0.1601, 0.8399, 0.0831], ["Al", "9b", 0.2079, 0.7921, 0.5708]], "relaxed_in": "r²SCAN", "starting_structure": "a guess, made by putting other elements into another crystal's structure, and relaxing or resizing it with learned potentials"}, "values": {"magnetic_order": "ferrimagnetic", "kind_of_order_is_decided_in_this_method": true, "net_moment_μB_per_formula_unit": 0.95, "magnetisation_T": 0.024, "site_moments_μB": {"Ti1": 0.13, "Ti2": 0.14, "Ti3": 0.65, "Ti4": -0.03, "Ti5": -0.6}, "spin_polarisation_at_fermi_level_percent": 2, "with_spin_orbit": {"sizes_of_spin_moments_μB": {"Ti": {"from": 0.03, "to": 0.65}}, "net_spin_moment_μB_per_formula_unit": 0.94}, "without_it_on_the_same_k_points": {"sizes_of_spin_moments_μB": {"Ti": {"from": 0.03, "to": 0.65}}, "net_spin_moment_μB_per_formula_unit": 0.95}, "list_of_orders": [{"order": "the ground state's order (spins opposed in none of the Ti5–Ti5 pairs at 3.48 Å, none of the Ti3–Ti3 pairs at 3.66 Å, all of the Ti3–Ti5 pairs at 3.67 Å, none of the Ti3–Ti3 pairs at 5.02 Å and all of the Ti3–Ti5 pairs at 5.05 Å)", "energy_meV_per_magnetic_atom": 0}, {"order": "spins opposed in none of the Ti2–Ti5 pairs at 2.87 Å, 2/3 of the Ti5–Ti5 pairs at 3.48 Å, 2/3 of the Ti3–Ti3 pairs at 3.66 Å, 1/3 of the Ti3–Ti5 pairs at 3.67 Å, 2/3 of the Ti3–Ti3 pairs at 5.02 Å and 1/3 of the Ti3–Ti5 pairs at 5.05 Å", "energy_meV_per_magnetic_atom": 2.0}, {"order": "spins opposed in none of the Ti5–Ti5 pairs at 3.48 Å, 2/3 of the Ti3–Ti3 pairs at 3.66 Å, 2/3 of the Ti3–Ti5 pairs at 3.67 Å, 2/3 of the Ti3–Ti3 pairs at 5.02 Å and 2/3 of the Ti3–Ti5 pairs at 5.05 Å", "energy_meV_per_magnetic_atom": 7.0}]}, "ground_state": {"method": "r²SCAN", "program": "dft", "energy_above_hull_meV_per_atom": 0}, "notes_on_the_results": {"notes": ["By their coarse meshes of k-points, the list's energies can be several meV off.", "Spins are parallel out to 3.48 Å, and opposed in all of the Ti3–Ti5 pairs at 3.67 Å and in none of the Ti3–Ti3 pairs at 5.02 Å.", "This is the lowest state found from 15 collinear starts. The list's distances and energies, per magnetic atom, are from rougher runs with fewer k-points, on the structure relaxed from parallel spins. Some spins of a parallel start turned over by themselves, so there is no relaxed parallel state to compare with. The list leaves out further states, from +7.3 up. The atoms that count as magnetic here are 46% of the Ti.", "It isn't a half-metal: the majority spin has a gap of 0.05 eV, but the bands that touch have opposite spins."]}}